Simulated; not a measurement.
{"reaction": "Hf(CH3O)(MeCp)2(CH3) + SiH3NHSiH3 → Hf(N(SiH3)2)(CH3O)(MeCp)2 + CH4", "site": "SiH3NHSiH3 stands for an imide bridge. The surface is silicon nitride.", "what": "Exchange. It breaks Hf–C and H–N, and makes Hf–N and H–C.", "abbreviations": {"MeCp": "methylcyclopentadienyl, C6H7"}, "about": "In area-selective deposition, unwanted growth often starts at a few sites or flaws of the surface that should stay bare. This is one first reaction at such a site, of a precursor, a fragment of one, an inhibitor, a co-reactant or a by-product. The second reactant is a small molecule that stands for one site of a surface, and its other groups only cap the bonds that would go on into the solid. It's free in the gas, so it lacks the solid's stiffness, crowding and neighbouring sites, and a cap that bends round and binds can set a value or a trend. Each molecule is taken as a monomer, though some dimerise, as many of Al's do. The entropies and rates are those of two free molecules, so they don't give a chance of sticking to a surface. The reaction was listed by rule, so the same pair may react faster in another way, and its molecules may never have been made. A complex may be held by a cap, and needn't be the lowest. Formulas show which atoms were joined at the start, and no multiple bonds.", "method": {"program": "PySCF 2.15.1, in Gaussian basis sets with density fitting. Elements beyond Kr have scalar-relativistic core potentials, and lighter ones no relativity.", "search": "The learned potential OrbMol-v2 searched each molecule's shapes, conformers and spins. It sought the path from random guesses with the bonds half made, and by drawing the free molecules together, and followed each saddle down on both sides. Isomers of one complex are taken to interconvert freely.", "structures": "The lowest few forms of each molecule and the lowest path's saddles were relaxed in ωB97X-D3(BJ), in def2-TZVP with def2-SVP on C and H. So were that path's intermediates, and the reactants' complex and the deepest one where the potential binds them by over 34 kJ/mol, in one whole spin. That functional also gave the harmonic vibrations (by finite differences), the dipoles, the Mayer bond orders and the Hirshfeld charges, whose free atoms are spherical, spin-restricted Hartree–Fock ones.", "energies": "Single points on those structures in def2-TZVPD, with no counterpoise correction. ωB97M-V is the main method, and each molecule has the spin that is lowest in it. Open shells are unrestricted, and so is a singlet saddle, pair's complex or molecule with a partly filled d shell, where ωB97X-D3(BJ) finds that lower. Those states were tested for stability only in that functional, from which the others start. The d⁰ molecules of Cr, Ru and Os were tested too, unless a doubt says otherwise, but are taken as open shells only where all four functionals prefer that by 8 kJ/mol or more, since exact exchange favours it. Other singlet molecules are restricted and untested. r²SCAN has no exact exchange, and usually puts barriers too low. Spin–orbit coupling is left out, but for the levels of free O, OH and halogen atoms, which are from separate first-order PBE0 runs in our DFT code.", "thermal_terms": "Ideal gases at 1 bar, of rigid rotors with unscaled harmonic vibrations, each in one conformer. The entropy of modes under about 100 cm⁻¹ is damped by Grimme's formula. All the methods share these terms.", "rates": "Transition-state theory from the free reactants over each saddle, with Eckart's tunnelling. That is in series with their meeting, as hard spheres 5 Å across, and with the products' parting, by detailed balance with such a meeting (or for a single product, with its falling apart at kT/h). They're forward rates, in the limit of high pressure, with any complex in a steady state. An error of 10 kJ/mol changes one eightfold at 300 °C. The shared entropies' error can be tenfold too, and isn't in the spread.", "starts": "The second search also started from saddles that further searches had found on the potential, mostly by starting from the same molecule's at other sites."}, "known_errors": ["Against measurements on small molecules, ωB97M-V missed three of our five marks. Its reaction enthalpies are off by 7 kJ/mol on average (8%) in 27 cases with no transition metal, which passed, and by 20 (24%) in 14 with one, which missed. Its 16 rates of abstraction are off threefold on average, which passed. Its 12 other rates are off twentyfold, and their changes between like cases by 106%, which missed. The worst are its only two of transition metals: Ti(NMe2)4 with NH3 is ten million times too slow, for no known reason, and Fe(CO)4 with H2, which changes spin, 20,000 times too fast. Its 20 activation energies are off by 7 kJ/mol (42%), which missed. In that order CCSD(T), which lacks that Ti case, is off by 6%, 16%, elevenfold, eightfold and 21%. Four more cases have no calculated rate. Nearly all the rates are of silanes and germanes, and none is of Mo, W, Ru, Rh or Ir, nor of an exchange between centres, a silylation, an addition to an oxo or a transfer of O.", "In 47 random cases with a rate, most of them small, a separate search from other random starts gave one over ten times higher in 1 (2%), by 300,000 times, and over ten times lower in 2.", "DFT refines only the potential's lowest saddle for a stage, unless that fails. ", "No site's model was checked against a measurement on a surface. So a small difference between two sites may be chance."], "molecules": {"Hf(CH3O)(MeCp)2(CH3)": {"spin": "singlet", "reacting_bonds": ["Hf–C 2.27 Å, order 1.07"], "charges_e": ["Hf +0.56"], "dipole_D": 1.67, "symmetry_number": 1}, "SiH3NHSiH3": {"spin": "singlet", "reacting_bonds": ["H–N 1.01 Å, order 0.91"], "dipole_D": 0.92, "symmetry_number": 2}, "Hf(N(SiH3)2)(CH3O)(MeCp)2": {"spin": "singlet", "reacting_bonds": ["Hf–N 2.11 Å, order 0.81"], "charges_e": ["Hf +0.61"], "dipole_D": 3.09, "symmetry_number": 1}, "CH4": {"spin": "singlet", "reacting_bonds": ["H–C 1.10 Å, order 1.00"], "dipole_D": 0.0, "symmetry_number": 12}}, "reaction_enthalpy_at_298_K_kJ_mol": {"ωB97M-V": -127.9, "PW6B95-D3(BJ)": -138.0, "PBE0-D3(BJ)": -126.5, "r²SCAN-D4": -127.1, "range": "11.5 kJ/mol, 9% of their mean size", "signs": "agree"}, "of_which_zero_point_kJ_mol": 3.0, "reaction_entropy_at_298_K_J_mol_K": -66.2, "ωB97M-V_reaction_free_energy_at_1_bar_kJ_mol": {"100 °C": -103.5, "200 °C": -97.2, "300 °C": -90.9, "400 °C": -84.6}, "paths": [{"whole_spin": "singlet", "tries": 226, "path": "The lowest that one search found. A lower one may exist.", "another_search": "Those tries were in two searches, and the other's path is 1.6 powers of ten slower at 300 °C in ωB97M-V.", "stages": [{"saddle_between": "the reactants' complex and the products' complex, by descents on the potential, whose saddle is like this one", "imaginary_mode_cm-1": "1067i", "enthalpy_over_the_free_reactants_at_298_K_kJ_mol": {"ωB97M-V": 70.7, "PW6B95-D3(BJ)": 57.6, "PBE0-D3(BJ)": 63.7, "r²SCAN-D4": 64.0, "range": "13.1 kJ/mol, 20% of their mean size", "signs": "agree"}, "of_which_zero_point_kJ_mol": 2.0, "entropy_at_298_K_J_mol_K": -226.9, "parting": ["Hf–C 2.58 Å, order 0.67", "H–N 1.21 Å, order 0.39"], "forming": ["Hf–N 2.39 Å, order 0.37", "H–C 1.47 Å, order 0.44"], "other_bonds_between_the_two": ["Hf–H 2.16 Å, order 0.18"], "charge_on_the_first_reactants_atoms_e": 0.13, "structure_Å": "Hf 0.00 0.00 0.00; C 0.50 -2.13 1.37; H 0.98 -1.50 2.13; H 1.27 -2.84 1.00; H -0.26 -2.73 1.91; C 1.40 2.78 -1.63; H 1.19 3.50 -0.82; H 0.49 2.70 -2.26; H 2.21 3.19 -2.25; C 1.77 1.43 -1.08; C 2.26 1.15 0.23; H 2.40 1.88 1.02; C 2.52 -0.24 0.32; H 2.90 -0.76 1.20; C 2.20 -0.82 -0.93; H 2.32 -1.88 -1.19; C 1.77 0.21 -1.80; H 1.45 0.08 -2.83; C -2.30 2.80 -0.14; H -1.56 3.36 -0.73; H -2.93 3.52 0.41; H -2.95 2.25 -0.84; C -1.64 1.86 0.81; C -2.16 0.61 1.26; H -3.12 0.20 0.95; C -1.27 0.06 2.21; H -1.41 -0.88 2.74; C -0.16 0.93 2.32; H 0.71 0.78 2.96; C -0.39 2.03 1.45; H 0.26 2.90 1.32; C -1.39 0.47 -2.88; H -1.82 -0.54 -3.06; H -0.52 0.57 -3.57; H -2.15 1.20 -3.21; O -1.05 0.67 -1.56; Si -2.66 -2.21 -0.60; H -3.47 -1.10 -1.16; H -3.14 -3.48 -1.20; H -2.90 -2.27 0.87; N -0.96 -2.02 -0.87; H -0.32 -2.13 0.15; Si -0.22 -2.85 -2.19; H 0.83 -3.77 -1.68; H 0.43 -1.95 -3.17; H -1.24 -3.64 -2.92"}], "lowest_complexes_found": [{"what": "the reactants' complex", "enthalpy_over_the_free_reactants_at_298_K_kJ_mol": {"ωB97M-V": -31.4, "PW6B95-D3(BJ)": -32.2, "PBE0-D3(BJ)": -32.9, "r²SCAN-D4": -28.9, "range": "4.0 kJ/mol, 13% of their mean size", "signs": "agree"}, "entropy_at_298_K_J_mol_K": -172.7, "parting": ["Hf–C 2.27 Å, order 1.10", "H–N 1.02 Å, order 0.82"], "forming": ["Hf–N 4.11 Å, order 0.05", "H–C 3.00 Å, order 0.00"], "charge_on_the_first_reactants_atoms_e": 0.09}]}], "rates": {"°C": [100, 200, 300, 400], "log10_rate_constant_cm3_per_molecule_and_s": {"ωB97M-V": [-27.7, -25.5, -24.0, -22.9], "PW6B95-D3(BJ)": [-25.9, -24.1, -22.8, -21.8], "PBE0-D3(BJ)": [-26.7, -24.7, -23.3, -22.3], "r²SCAN-D4": [-26.8, -24.8, -23.4, -22.3], "range": [1.8, 1.4, 1.2, 1.1]}, "ωB97M-V_log10_chance_per_collision": [-18.2, -16.0, -14.5, -13.4], "ωB97M-V_limited_at_300_°C_by": "a saddle", "ωB97M-V_tunnelling_factor_at_the_highest_saddle": [2.2, 1.6, 1.4, 1.3]}, "run_times": ["search over shapes, conformers and spins, with the learned potential OrbMol-v2, 2 runs (36 to 41 atoms): 297 to 345 s each on 16 vCPUs (AMD EPYC).", "ωB97X-D3(BJ) relaxations and vibrations, and single points in four functionals, in PySCF (36 atoms): 8,254 s on 16 vCPUs (AMD EPYC).", "search over shapes, conformers and spins, with the learned potential OrbMol-v2, 2 runs (5 to 10 atoms): 9 to 15 s each on 4 vCPUs (AMD EPYC, Intel Xeon).", "ωB97X-D3(BJ) relaxations and vibrations, and single points in four functionals, in PySCF, 2 runs (5 to 10 atoms): 15 to 154 s each on 4 vCPUs (AMD EPYC, Intel Xeon).", "ωB97X-D3(BJ) relaxations and vibrations, and single points in four functionals, in PySCF (41 atoms): 7,968 s on 32 vCPUs (AMD EPYC).", "search for a reaction's path, with the learned potential OrbMol-v2 (46 atoms): 4,014 s on 16 vCPUs (AMD EPYC).", "ωB97X-D3(BJ) saddle search and vibrations, and single points in four functionals, in PySCF, 2 runs (46 atoms): 11,711 to 21,469 s each on 32 vCPUs (AMD EPYC).", "ωB97X-D3(BJ) relaxation of a complex, its vibrations, and single points in four functionals, in PySCF, 2 runs (46 atoms): 16,252 to 20,458 s each on 32 vCPUs (Intel Xeon).", "search for a reaction's path, with the learned potential OrbMol-v2 (46 atoms): 3,018 s on 32 vCPUs (AMD EPYC)."]}